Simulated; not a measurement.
{"series": "Adsorption of the compounds MMe3 on W(110), with half a layer of O in threefold hollows (2×1)", "what_changes": "the central atom M", "about": "These values are gathered from the members' own records, and the series may have further members that aren't given here. A pair of members is compared in the methods that have both. The methods disagree on it if two put it in opposite orders, each by more than any stated margin, and it's otherwise too close to tell if one is within that margin. Signs are counted likewise. A percentage is null where the mean size is within the margin. Agreement between methods doesn't show that they're right.", "quantities": [{"quantity": "adsorption energy, in eV", "methods_and_checks": ["Plane-wave PAW DFT, with one adsorbate in a periodic slab's cell. A learned potential proposed the poses, r²SCAN+rVV10 relaxed the best, and the other functionals took its lowest structure, which they relaxed again on metals and left as it was elsewhere, so another form may be lower in them. Each value is for the lowest structure found in which the adsorbate stays whole, counted from the clean slab and the free adsorbate, and is negative for binding. A member that reacted in every start, or in effect in its lowest structure, is missing. Reactions weren't searched for and no barrier was calculated, so a member with no remark on a lower product may be only metastable too. Members can also differ in their cell, as each one's coverage shows, and unlike surfaces in their slab's thickness and in how fully they're ended."], "members": [{"member": "AlMe3", "note": "0.9 per nm²; C bonded to the surface's W at 2.30 Å; counted from the monomer, though its vapour can be largely dimers; the search also met a lower product of a reaction, at -2.45 eV in r²SCAN+rVV10; its class is unchecked against measurements; its own record has a doubt", "r²SCAN+rVV10": -1.35}, {"member": "GaMe3", "note": "0.9 per nm²; Ga bonded to the surface's O at 2.26 Å; the search also met a lower product of a reaction, at -1.78 eV in r²SCAN+rVV10; its class is unchecked against measurements", "r²SCAN+rVV10": -0.83, "rev-vdW-DF2": -0.64, "vdW-DF2": -0.62}, {"member": "InMe3", "note": "0.9 per nm²; In bonded to the surface's O at 2.45 Å; the search also met a lower product of a reaction, at -2.44 eV in r²SCAN+rVV10; its class is unchecked against measurements", "r²SCAN+rVV10": -0.92, "rev-vdW-DF2": -0.71, "vdW-DF2": -0.69}], "agreement": {"margin": 0.05, "all methods": {"on_each_member's_sign": {"agree": 2, "disagree": 0}, "on_each_pair's_order": {"agree": 1, "disagree": 0}}, "rev-vdW-DF2 against r²SCAN+rVV10": {"on_each_member's_sign": {"agree": 2, "disagree": 0}, "on_each_pair's_order": {"agree": 1, "disagree": 0}, "mean_difference": 0.2, "mean_absolute_difference_as_percent_of_the_mean_size": 22.9, "mean_absolute_difference_in_changes_between_members_as_percent_of_their_mean_size": 22.2}, "vdW-DF2 against r²SCAN+rVV10": {"on_each_member's_sign": {"agree": 2, "disagree": 0}, "on_each_pair's_order": {"agree": 1, "disagree": 0}, "mean_difference": 0.22, "mean_absolute_difference_as_percent_of_the_mean_size": 25.1, "mean_absolute_difference_in_changes_between_members_as_percent_of_their_mean_size": 22.2}}}]}